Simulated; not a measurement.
{"reaction": "MoO2Br2 + Si(OH)(OSiH3)3 → MoO(OSi(OSiH3)3)(OH)Br2", "site": "Si(OH)(OSiH3)3 stands for a lone silanol. The surface is silica.", "what": "Addition across Mo=O. It breaks H–O, and makes Mo–O and H–O.", "about": "In area-selective deposition, unwanted growth often starts at a few sites or flaws of the surface that should stay bare. This is one first reaction at such a site, of a precursor, a fragment of one, an inhibitor, a co-reactant or a by-product. The second reactant is a small molecule that stands for one site of a surface, and its other groups only cap the bonds that would go on into the solid. It's free in the gas, so it lacks the solid's stiffness, crowding and neighbouring sites, and a cap that bends round and binds can set a value or a trend. Each molecule is taken as a monomer, though some dimerise, as many of Al's do. The entropies and rates are those of two free molecules, so they don't give a chance of sticking to a surface. The reaction was listed by rule, so the same pair may react faster in another way, and its molecules may never have been made. A complex may be held by a cap, and needn't be the lowest. Formulas show which atoms were joined at the start, and no multiple bonds.", "method": {"program": "PySCF 2.15.1, in Gaussian basis sets with density fitting. Elements beyond Kr have scalar-relativistic core potentials, and lighter ones no relativity.", "search": "The learned potential OrbMol-v2 searched each molecule's shapes, conformers and spins. It sought the path from random guesses with the bonds half made, and by drawing the free molecules together, and followed each saddle down on both sides. Isomers of one complex are taken to interconvert freely.", "structures": "The lowest few forms of each molecule and the lowest path's saddles were relaxed in ωB97X-D3(BJ), in def2-TZVP with def2-SVP on C and H. So were that path's intermediates, and the reactants' complex and the deepest one where the potential binds them by over 34 kJ/mol, in one whole spin. That functional also gave the harmonic vibrations (by finite differences), the dipoles, the Mayer bond orders and the Hirshfeld charges, whose free atoms are spherical, spin-restricted Hartree–Fock ones.", "energies": "Single points on those structures in def2-TZVPD, with no counterpoise correction. ωB97M-V is the main method, and each molecule has the spin that is lowest in it. Open shells are unrestricted, and so is a singlet saddle, pair's complex or molecule with a partly filled d shell, where ωB97X-D3(BJ) finds that lower. Those states were tested for stability only in that functional, from which the others start. The d⁰ molecules of Cr, Ru and Os were tested too, unless a doubt says otherwise, but are taken as open shells only where all four functionals prefer that by 8 kJ/mol or more, since exact exchange favours it. Other singlet molecules are restricted and untested. r²SCAN has no exact exchange, and usually puts barriers too low. Spin–orbit coupling is left out, but for the levels of free O, OH and halogen atoms, which are from separate first-order PBE0 runs in our DFT code.", "thermal_terms": "Ideal gases at 1 bar, of rigid rotors with unscaled harmonic vibrations, each in one conformer. The entropy of modes under about 100 cm⁻¹ is damped by Grimme's formula. All the methods share these terms.", "rates": "Transition-state theory from the free reactants over each saddle, with Eckart's tunnelling. That is in series with their meeting, as hard spheres 5 Å across, and with the products' parting, by detailed balance with such a meeting (or for a single product, with its falling apart at kT/h). They're forward rates, in the limit of high pressure, with any complex in a steady state. An error of 10 kJ/mol changes one eightfold at 300 °C. The shared entropies' error can be tenfold too, and isn't in the spread."}, "known_errors": ["Against measurements on small molecules, ωB97M-V missed three of our five marks. Its reaction enthalpies are off by 7 kJ/mol on average (8%) in 27 cases with no transition metal, which passed, and by 20 (24%) in 14 with one, which missed. Its 16 rates of abstraction are off threefold on average, which passed. Its 12 other rates are off twentyfold, and their changes between like cases by 106%, which missed. The worst are its only two of transition metals: Ti(NMe2)4 with NH3 is ten million times too slow, for no known reason, and Fe(CO)4 with H2, which changes spin, 20,000 times too fast. Its 20 activation energies are off by 7 kJ/mol (42%), which missed. In that order CCSD(T), which lacks that Ti case, is off by 6%, 16%, elevenfold, eightfold and 21%. Four more cases have no calculated rate. Nearly all the rates are of silanes and germanes, and none is of Mo, W, Ru, Rh or Ir, nor of an exchange between centres, a silylation, an addition to an oxo or a transfer of O.", "In 47 random cases with a rate, most of them small, a separate search from other random starts gave one over ten times higher in 1 (2%), by 300,000 times, and over ten times lower in 2.", "DFT refines only the potential's lowest saddle for a stage, unless that fails. ", "No site's model was checked against a measurement on a surface. So a small difference between two sites may be chance."], "molecules": {"MoO2Br2": {"spin": "singlet", "charges_e": ["Mo +0.83"], "dipole_D": 1.25, "symmetry_number": 2}, "Si(OH)(OSiH3)3": {"spin": "singlet", "reacting_bonds": ["H–O 0.96 Å, order 0.93"], "dipole_D": 0.85, "symmetry_number": 1}, "MoO(OSi(OSiH3)3)(OH)Br2": {"spin": "singlet", "reacting_bonds": ["Mo–O 1.83 Å, order 0.99", "H–O 0.96 Å, order 0.93"], "charges_e": ["Mo +0.89"], "dipole_D": 2.65, "symmetry_number": 1}}, "the_parted_bond_in_the_product": "H–O 4.09 Å, order 0.00", "reaction_enthalpy_at_298_K_kJ_mol": {"ωB97M-V": -29.1, "PW6B95-D3(BJ)": -39.1, "PBE0-D3(BJ)": -33.4, "r²SCAN-D4": -32.4, "range": "10.0 kJ/mol, 30% of their mean size", "signs": "agree"}, "of_which_zero_point_kJ_mol": 6.3, "reaction_entropy_at_298_K_J_mol_K": -218.3, "ωB97M-V_reaction_free_energy_at_1_bar_kJ_mol": {"100 °C": 52.6, "200 °C": 74.4, "300 °C": 95.9, "400 °C": 117.3}, "paths": [{"whole_spin": "singlet", "tries": 224, "path": "The lowest found. A lower one may exist.", "stages": [{"saddle_between": "the reactants' complex and the product, by descents on the potential, whose saddle is like this one", "imaginary_mode_cm-1": "1393i", "enthalpy_over_the_free_reactants_at_298_K_kJ_mol": {"ωB97M-V": 60.4, "PW6B95-D3(BJ)": 46.8, "PBE0-D3(BJ)": 49.1, "r²SCAN-D4": 46.1, "range": "14.3 kJ/mol, 28% of their mean size", "signs": "agree"}, "of_which_zero_point_kJ_mol": -3.3, "entropy_at_298_K_J_mol_K": -231.8, "parting": ["H–O 1.27 Å, order 0.35"], "forming": ["Mo–O 2.11 Å, order 0.54", "H–O 1.17 Å, order 0.53"], "charge_on_the_first_reactants_atoms_e": 0.12, "structure_Å": "Mo 0.00 0.00 0.00; Br -1.92 0.17 -1.40; Br -0.61 -2.17 0.96; O 1.22 0.89 -0.93; O -0.34 0.98 1.27; O 1.92 -0.85 0.23; H 2.02 0.11 -0.59; Si 2.68 -2.31 0.28; O 2.04 -3.29 -0.84; Si 0.93 -3.11 -2.04; H 0.46 -1.69 -2.07; H 1.57 -3.40 -3.34; H -0.23 -4.00 -1.82; O 4.23 -2.05 -0.07; Si 5.62 -2.10 0.81; H 6.02 -3.51 1.06; H 5.42 -1.42 2.11; H 6.67 -1.40 0.04; O 2.58 -2.97 1.75; Si 2.03 -2.65 3.27; H 1.59 -1.23 3.36; H 3.16 -2.87 4.21; H 0.92 -3.56 3.60"}], "lowest_complexes_found": [{"what": "the reactants' complex", "enthalpy_over_the_free_reactants_at_298_K_kJ_mol": {"ωB97M-V": -42.3, "PW6B95-D3(BJ)": -45.0, "PBE0-D3(BJ)": -38.4, "r²SCAN-D4": -32.0, "range": "13.0 kJ/mol, 33% of their mean size", "signs": "agree"}, "entropy_at_298_K_J_mol_K": -201.0, "parting": ["H–O 0.96 Å, order 0.91"], "forming": ["Mo–O 2.43 Å, order 0.20", "H–O 2.76 Å, order 0.00"], "charge_on_the_first_reactants_atoms_e": -0.02}]}], "rates": {"°C": [100, 200, 300, 400], "log10_rate_constant_cm3_per_molecule_and_s": {"ωB97M-V": [-26.4, -24.7, -23.5, -22.6], "PW6B95-D3(BJ)": [-24.5, -23.2, -22.2, -21.5], "PBE0-D3(BJ)": [-24.8, -23.4, -22.5, -21.7], "r²SCAN-D4": [-24.4, -23.1, -22.2, -21.5], "range": [2.0, 1.6, 1.3, 1.1]}, "ωB97M-V_log10_chance_per_collision": [-16.7, -15.0, -13.9, -13.0], "ωB97M-V_limited_at_300_°C_by": "a saddle", "ωB97M-V_tunnelling_factor_at_the_highest_saddle": [4.3, 2.3, 1.8, 1.5]}, "run_times": ["search over shapes, conformers and spins, with the learned potential OrbMol-v2, 3 runs (5 to 23 atoms): 17 to 195 s each on 4 vCPUs (AMD EPYC).", "ωB97X-D3(BJ) relaxations and vibrations, and single points in four functionals, in PySCF (5 atoms): 280 s on 8 vCPUs (AMD EPYC).", "ωB97X-D3(BJ) relaxations and vibrations, and single points in four functionals, in PySCF (18 atoms): 841 s on 16 vCPUs (AMD EPYC).", "ωB97X-D3(BJ) relaxations and vibrations, and single points in four functionals, in PySCF (23 atoms): 7,354 s on 32 vCPUs (AMD EPYC).", "search for a reaction's path, with the learned potential OrbMol-v2, 2 runs (23 atoms): 416 to 825 s each on 16 vCPUs (AMD EPYC, Intel Xeon).", "ωB97X-D3(BJ) saddle search and vibrations, and single points in four functionals, in PySCF (23 atoms): 4,356 s on 32 vCPUs (AMD EPYC).", "ωB97X-D3(BJ) relaxation of a complex, its vibrations, and single points in four functionals, in PySCF (23 atoms): 6,878 s on 32 vCPUs (AMD EPYC)."]}